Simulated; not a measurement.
{"material": "Fm-3m Ni(111) on P6₃/mmc Li₃P(0001)", "family": "metals on semiconductors and insulators", "design": {"substrate": "Li3P", "film": "Ni", "fit": 1}, "method": "One abrupt interface between two stoichiometric slabs in vacuum, at 0 K, with the film strained to the substrate. Indices are on the axes of each space group's standard setting. Each crystal was relaxed beforehand in r²SCAN+rVV10 in VASP. The learned potential PET-MAD ranked its faces and endings, and with D3 chose the arrangement, and but for magnetic metals and some other magnets set the film's thinning and inner displacements and each slab's far face, which DFT holds as they are. r²SCAN+rVV10 in our DFT code (PAW, 480 eV, dipole correction) relaxed up to 6 Å on each side of the interface, and the same atoms of each slab alone, for up to three pairs of endings. The values are those of the pair with the highest work of separation less the cost of its two cuts, which is the potential's less what the bare slabs gain in DFT. Band edges are those of the unstrained bulk crystals in HSE06, plus any spin–orbit shift from r²SCAN in VASP, lined up by the atoms' potentials in each slab's middle, and followed to the interface along any field there.", "check_against_measurements": {"summary": "The barriers were compared with published measurements on 249 pairs, whatever face was measured and with a pair's two barriers related by its measured gap, and were 0.45 eV off for electrons and 0.53 for holes (root mean square), with the largest misses on wide gaps. Their differences between two substrates under one metal beat predicting none, though for electrons only narrowly without the gaps of over 5 eV, but those between two metals on one substrate didn't: they were 0.44 eV off against 0.38, though 70% of those measured at 0.2 eV or more had the right sign. The works were compared with those of 62 pairs, mostly from liquid drops on ceramics or glass and then raised by 28% (the median by which the solid metals' calculated surface energies exceed their liquids' measured surface tensions), and were 0.76 J/m² too high on average, most of all on nitrides, SiC and diamond, and their differences were worse than predicting none (1.04 against 0.54 J/m²). The dipole is unchecked. Where two metals' barriers were calculated to differ by 0.65 eV or more, the measured difference was typically a third of that, so a ranking of metals is the calculation's, and may not hold in real contacts. The 25 electron barriers that were calculated at 0.6 eV or less, with 1.5 eV or more for holes, were 0.5 eV too low on average. About a fifth of the library was added after this comparison: most of its magnets, ordered alloys and semimetals, every crystal of over 24 atoms, and those with Pr, Nd or a noble gas. Eleven electron barriers with those metals, seven of them Cr's, were then 0.77 eV off, or 0.43 without Cr on BN, which was 2.2 eV too low. Three more were stopped unfinished.", "properties": {"electron barrier": {"bar": "missed, with an error in a change of substrate of 0.63 eV, against a bar of 0.40 and 1.31 for predicting no change", "least_change_taken_as_resolved": "0.65 eV"}, "hole barrier": {"bar": "missed, with an error in a change of substrate of 0.80 eV, against a bar of 0.40 and 1.71 for predicting no change", "least_change_taken_as_resolved": "0.8 eV"}}, "failed": {"a barrier's change between two metals on one substrate": "an error of 0.44 eV, against a bar of 0.40 and 0.38 for predicting no change", "work of separation": "an error in a change of 1.04 J/m², against a bar of 0.45 and 0.54 for predicting no change"}}, "known_limit": "Against measurements of liquid metals on crystals with a gap, this method's works of separation did worse than predicting no change. They are those of ideal, clean faces, and can be many times the measured ones, above all on diamond, SiC and nitrides.", "warnings": ["Nothing tests how far the two crystals would react in time, or whether this interface could be grown. Other faces, endings or oxygen contents can give very different values."], "caution": "Some of these results are doubtful; see the notes after them.", "substrate": {"formula": "Li3P", "space_group": "P6_3/mmc", "lattice_lengths_A": [4.221, 4.221, 7.534], "face": "(0001)", "cells_in_the_ending": 1, "outer_planes_before_relaxing": "Li, LiP at 1.3 Å, Li at 2.5 Å", "on_the_relaxed_bare_face": "each element's outermost atom lies at a depth of 0.0 Å for Li and 1.1 Å for P", "hse06_gap_eV": 1.28, "r2scan_rvv10_gap_without_spin_orbit_coupling_eV": 1.05, "spin_orbit_coupling_included": false, "bare_ionisation_energy_eV": 3.39, "bare_electron_affinity_eV": 2.11}, "film": {"formula": "Ni", "space_group": "Fm-3m", "lattice_lengths_A": [3.469, 3.469, 3.469], "face": "(111)", "cells_in_the_ending": 1, "outer_planes_before_relaxing": "Ni, Ni at 2.0 Å", "note": "The lattice lengths are the unstrained crystal's, and the bare levels the strained film's.", "bare_work_function_eV": 5.02}, "fit": "3 cells of Ni(111) on 1 of Li₃P(0001), with [11-2] along [11-20], in 15.4 Å² and 42 atoms; the film is strained by −0.7% and −0.7% in the plane and +0.7% along its normal", "values": {"electron_barrier_eV": -0.15, "hole_barrier_eV": 1.44, "work_of_separation_J_per_m2": 1.62, "shortest_distance_across_A": 2.26, "interface_dipole_eV": 3.07}, "standard_errors": {"electron_barrier_eV": 0.2, "hole_barrier_eV": 0.2, "interface_dipole_eV": 0.2}, "definitions": {"electron_barrier_eV": "The substrate's conduction edge less the Fermi level.", "hole_barrier_eV": "The Fermi level less the substrate's valence edge.", "work_of_separation_J_per_m2": "The energy to part the interface into two relaxed slabs, with the film still strained.", "shortest_distance_across_A": "The shortest distance between an atom of the substrate and one of the film.", "interface_dipole_eV": "How far joining raises the film's levels against the substrate's, from where a common vacuum level puts them.", "standard_errors": "Rough allowances for tied endings, a field in a slab, charge in r²SCAN's bands or a semimetal's gap on the k-mesh. They aren't statistical, and leave out the method's own error."}, "search": ["the learned potential PET-MAD, with D3's dispersion, relaxed 32 placings, and has a work of separation of 2.34 J/m² for this one", "Li₃P ends, before relaxing and in one cell of its face, in Li, LiP at 1.3 Å, Li at 2.5 Å", "in the search, ferromagnetic Ni kept its bulk's structure throughout"], "other_endings": [], "bonding": "shortest distance across 2.26 Å (Ni–P, the film's atom first); contacts within 1.17 times their covalent radii and 0.7 Å of both atoms' shortest: Ni–P 19.4 per nm² at 2.26 Å, Ni–Li 38.9 per nm² at 2.57–2.66 Å", "structure": {"cell_A": [[4.221, 0.0, 0.0], [-2.111, 3.656, 0.0], [0.0, 0.0, 46.08]], "symbols": "Li Li P Li Li Li P Li Li Li P Li Li Li P Li Li Li P Li Li Li P Li Ni Ni Ni Ni Ni Ni Ni Ni Ni Ni Ni Ni Ni Ni Ni Ni Ni Ni", "substrate_atoms": 24, "positions_from_the_learned_potential_A": [[2.11, 1.22, 6.62], [2.11, 3.66, 7.87], [-0.0, 2.44, 7.76], [2.11, 1.22, 9.05], [-0.0, 2.44, 10.28], [0.0, 0.0, 11.52], [2.11, 1.22, 11.52], [0.0, 2.44, 12.77], [2.11, 1.22, 14.04], [0.0, 0.0, 15.29], [0.0, 2.44, 15.29], [2.11, 1.22, 16.54], [0.0, 2.44, 17.8], [0.0, 0.0, 19.05], [2.11, 1.22, 19.05], [0.0, 2.44, 20.31], [2.11, 1.22, 21.57], [2.11, 3.65, 22.89], [0.0, 2.43, 22.88], [2.11, 1.22, 23.97], [-0.0, 2.43, 25.29], [2.13, 1.2, 27.28], [0.01, 2.42, 27.64], [2.12, 3.64, 27.19], [-0.69, 3.64, 39.46], [0.01, 2.42, 37.44], [0.72, 3.64, 35.42], [-0.69, 3.64, 33.4], [0.01, 2.42, 31.39], [0.72, 3.64, 29.37], [-0.69, 1.2, 39.46], [-2.1, 3.64, 37.44], [0.72, 1.2, 35.42], [-0.69, 1.2, 33.4], [-2.1, 3.64, 31.39], [0.72, 1.2, 29.37], [1.42, 2.42, 39.46], [2.12, 1.2, 37.44], [-1.4, 2.42, 35.42], [1.42, 2.42, 33.4], [2.12, 1.2, 31.39], [-1.4, 2.42, 29.37]], "relaxed_positions_A": [[2.11, 1.22, 6.62], [2.11, 3.66, 7.87], [-0.0, 2.44, 7.76], [2.11, 1.22, 9.05], [-0.0, 2.44, 10.28], [0.0, 0.0, 11.52], [2.11, 1.22, 11.52], [0.0, 2.44, 12.77], [2.11, 1.22, 14.04], [0.0, 0.0, 15.29], [0.0, 2.44, 15.29], [2.11, 1.22, 16.54], [0.0, 2.44, 17.8], [0.0, 0.0, 19.05], [2.11, 1.22, 19.05], [0.0, 2.44, 20.31], [2.11, 1.22, 21.57], [2.11, 3.65, 22.94], [0.0, 2.43, 22.82], [2.11, 1.21, 24.0], [0.0, 2.43, 25.29], [2.12, 1.2, 27.25], [0.01, 2.42, 27.63], [2.12, 3.63, 27.15], [-0.69, 3.65, 39.46], [0.02, 2.43, 37.44], [0.72, 3.65, 35.43], [-0.69, 3.64, 33.42], [0.01, 2.42, 31.43], [0.71, 3.63, 29.4], [-0.69, 1.21, 39.46], [-2.09, 3.65, 37.44], [0.72, 1.21, 35.43], [-0.69, 1.2, 33.42], [-2.1, 3.63, 31.41], [0.71, 1.2, 29.4], [1.42, 2.43, 39.46], [2.13, 1.21, 37.44], [-1.39, 2.43, 35.43], [1.42, 2.42, 33.42], [2.12, 1.2, 31.41], [-1.4, 2.42, 29.4]], "largest_force_eV_per_A": 0.023}, "notes_on_the_results": {"warnings": ["The Fermi level has reached r²SCAN's own conduction band, whose carriers hold it back, so the barriers are less sure. The edges are read just behind the relaxed atoms.", "A negative barrier's size isn't reliable, since the edges were corrected after the charge had settled, and the k-mesh misses the band's extremum. It means that there is little or no barrier, and that the other is about the gap.", "The joined cell has rearranged, moving an atom of P in Li₃P by 2.6 Å, and another search could end elsewhere."]}, "run_times": ["structure search with the learned potential PET-MAD and D3 (42 atoms): 83 s on 16 vCPUs (AMD EPYC).", "r²SCAN+rVV10 potentials and edges of a bulk crystal in our DFT code (8 atoms): 4 s on 16 vCPUs (AMD EPYC).", "HSE06 band edges of a bulk crystal in our DFT code (8 atoms): 5 s on 16 vCPUs (AMD EPYC).", "r²SCAN+rVV10 relaxation of a slab in our DFT code, 3 runs (18 to 42 atoms): 47 to 201 s each on 16 vCPUs (Intel Xeon).", "r²SCAN+rVV10 single point of a slab in our DFT code, 3 runs (18 to 42 atoms): 31 to 633 s each on 16 vCPUs (Intel Xeon)."]}